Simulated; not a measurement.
{"material": "Fm-3m Ag(111) on Cmc2₁ K₂Se₃(110)", "family": "metals on semiconductors and insulators", "design": {"substrate": "K2Se3", "film": "Ag", "fit": 1}, "method": "One abrupt interface between two stoichiometric slabs in vacuum, at 0 K, with the film strained to the substrate. Indices are on the axes of each space group's standard setting. Each crystal was relaxed beforehand in r²SCAN+rVV10 in VASP. The learned potential PET-MAD ranked its faces and endings, and with D3 chose the arrangement, and but for magnetic metals and some other magnets set the film's thinning and inner displacements and each slab's far face, which DFT holds as they are. r²SCAN+rVV10 in our DFT code (PAW, 480 eV, dipole correction) relaxed up to 6 Å on each side of the interface, and the same atoms of each slab alone, for up to three pairs of endings. The values are those of the pair with the highest work of separation less the cost of its two cuts, which is the potential's less what the bare slabs gain in DFT. Band edges are those of the unstrained bulk crystals in HSE06, plus any spin–orbit shift from r²SCAN in VASP, lined up by the atoms' potentials in each slab's middle, and followed to the interface along any field there.", "check_against_measurements": {"summary": "The barriers were compared with published measurements on 249 pairs, whatever face was measured and with a pair's two barriers related by its measured gap, and were 0.45 eV off for electrons and 0.53 for holes (root mean square), with the largest misses on wide gaps. Their differences between two substrates under one metal beat predicting none, though for electrons only narrowly without the gaps of over 5 eV, but those between two metals on one substrate didn't: they were 0.44 eV off against 0.38, though 70% of those measured at 0.2 eV or more had the right sign. The works were compared with those of 62 pairs, mostly from liquid drops on ceramics or glass and then raised by 28% (the median by which the solid metals' calculated surface energies exceed their liquids' measured surface tensions), and were 0.76 J/m² too high on average, most of all on nitrides, SiC and diamond, and their differences were worse than predicting none (1.04 against 0.54 J/m²). The dipole is unchecked. Where two metals' barriers were calculated to differ by 0.65 eV or more, the measured difference was typically a third of that, so a ranking of metals is the calculation's, and may not hold in real contacts. The 25 electron barriers that were calculated at 0.6 eV or less, with 1.5 eV or more for holes, were 0.5 eV too low on average. About a fifth of the library was added after this comparison: most of its magnets, ordered alloys and semimetals, every crystal of over 24 atoms, and those with Pr, Nd or a noble gas. Eleven electron barriers with those metals, seven of them Cr's, were then 0.77 eV off, or 0.43 without Cr on BN, which was 2.2 eV too low. Three more were stopped unfinished.", "properties": {"electron barrier": {"bar": "missed, with an error in a change of substrate of 0.63 eV, against a bar of 0.40 and 1.31 for predicting no change", "least_change_taken_as_resolved": "0.65 eV"}, "hole barrier": {"bar": "missed, with an error in a change of substrate of 0.80 eV, against a bar of 0.40 and 1.71 for predicting no change", "least_change_taken_as_resolved": "0.8 eV"}}, "failed": {"a barrier's change between two metals on one substrate": "an error of 0.44 eV, against a bar of 0.40 and 0.38 for predicting no change", "work of separation": "an error in a change of 1.04 J/m², against a bar of 0.45 and 0.54 for predicting no change"}}, "warnings": ["Nothing tests how far the two crystals would react in time, or whether this interface could be grown. Other faces, endings or oxygen contents can give very different values."], "caution": "Some of these results are doubtful; see the notes after them.", "substrate": {"formula": "K2Se3", "space_group": "Cmc2_1", "lattice_lengths_A": [7.626, 10.361, 7.578], "face": "(110)", "cells_in_the_ending": 1, "outer_planes_before_relaxing": "KSe, Se at 1.3 Å, KSe at 2.0 Å", "on_the_relaxed_bare_face": "each element's outermost atom lies at a depth of 0.0 Å for Se and 0.2 Å for K", "hse06_gap_eV": 1.48, "r2scan_rvv10_gap_without_spin_orbit_coupling_eV": 0.92, "spin_orbit_coupling_included": true, "bare_ionisation_energy_eV": 4.68, "bare_electron_affinity_eV": 3.2}, "film": {"formula": "Ag", "space_group": "Fm-3m", "lattice_lengths_A": [4.083, 4.083, 4.083], "face": "(111)", "cells_in_the_ending": 1, "outer_planes_before_relaxing": "Ag, Ag at 2.4 Å", "note": "The lattice lengths are the unstrained crystal's, and the bare levels the strained film's.", "bare_work_function_eV": 4.57}, "fit": "14 cells of Ag(111) on 2 of K₂Se₃(110), with [2-31] along [001], in 97.5 Å² and 150 atoms; the film is strained by −0.8% and −2.8% in the plane and +1.6% along its normal", "values": {"electron_barrier_eV": 0.36, "hole_barrier_eV": 1.13, "work_of_separation_J_per_m2": 0.56, "shortest_distance_across_A": 2.65, "interface_dipole_eV": 1.01}, "standard_errors": {}, "definitions": {"electron_barrier_eV": "The substrate's conduction edge less the Fermi level.", "hole_barrier_eV": "The Fermi level less the substrate's valence edge.", "work_of_separation_J_per_m2": "The energy to part the interface into two relaxed slabs, with the film still strained.", "shortest_distance_across_A": "The shortest distance between an atom of the substrate and one of the film.", "interface_dipole_eV": "How far joining raises the film's levels against the substrate's, from where a common vacuum level puts them."}, "search": ["the learned potential PET-MAD, with D3's dispersion, relaxed 32 placings, and has a work of separation of 0.60 J/m² for this one", "K₂Se₃ ends, before relaxing and in one cell of its face, in KSe, Se at 1.3 Å, KSe at 2.0 Å"], "other_endings": [], "bonding": "shortest distance across 2.65 Å (Ag–Se, the film's atom first); contacts within 1.17 times their covalent radii and 0.7 Å of both atoms' shortest: Ag–Se 6.2 per nm² at 2.65–2.98 Å, Ag–K 4.1 per nm² at 3.06–3.66 Å", "structure": {"cell_A": [[0.0, 7.578, 0.0], [-12.864, 0.0, 0.0], [0.0, 0.0, 50.4]], "symbols": "K Se Se K Se Se K Se Se K K Se Se K Se Se K Se Se K K Se Se K Se Se K Se Se K K Se Se K Se Se K Se Se K K Se Se K Se Se K Se Se K K Se Se K Se Se K Se Se K K Se Se K Se Se K Se Se K K Se Se K Se Se K Se Se K Ag Ag Ag Ag Ag Ag Ag Ag Ag Ag Ag Ag Ag Ag Ag Ag Ag Ag Ag Ag Ag Ag Ag Ag Ag Ag Ag Ag Ag Ag Ag Ag Ag Ag Ag Ag Ag Ag Ag Ag Ag Ag Ag Ag Ag Ag Ag Ag Ag Ag Ag Ag Ag Ag Ag Ag Ag Ag Ag Ag Ag Ag Ag Ag Ag Ag Ag Ag Ag Ag", "substrate_atoms": 80, "positions_from_the_learned_potential_A": [[-0.84, 0.12, 7.71], [-4.03, 0.72, 7.48], [-5.18, 2.32, 8.79], [-4.38, 5.76, 9.6], [-1.11, 4.9, 9.56], [-5.89, 1.14, 10.73], [-2.64, 2.06, 10.74], [-1.7, 6.29, 11.42], [-3.26, 4.92, 12.64], [-6.43, 3.77, 12.73], [-5.04, 7.56, 13.74], [-1.78, 1.13, 13.83], [-3.32, 2.54, 15.01], [-2.39, 5.9, 15.7], [-5.56, 4.92, 15.78], [-4.0, 1.13, 16.83], [-0.74, 2.11, 16.91], [-6.24, 6.33, 17.6], [-1.34, 4.92, 18.79], [-4.52, 3.77, 18.87], [-3.13, 7.56, 19.89], [-6.31, 1.13, 19.97], [-1.41, 2.54, 21.16], [-0.48, 5.9, 21.84], [-3.65, 4.92, 21.92], [-2.09, 1.13, 22.97], [-5.26, 2.11, 23.06], [-4.33, 6.33, 23.74], [-5.86, 4.92, 24.93], [-2.6, 3.77, 25.01], [-1.24, 7.58, 25.94], [-4.41, 1.18, 26.18], [-6.04, 2.48, 27.37], [-5.01, 5.95, 27.92], [-1.84, 5.04, 28.01], [-0.23, 1.04, 29.28], [-3.43, 2.0, 29.36], [-2.31, 6.45, 29.88], [-3.96, 4.98, 31.15], [-0.39, 3.96, 30.57], [-7.27, 0.12, 7.71], [-10.46, 0.72, 7.48], [-11.61, 2.32, 8.79], [-10.81, 5.76, 9.6], [-7.55, 4.9, 9.56], [-12.33, 1.14, 10.73], [-9.07, 2.06, 10.74], [-8.13, 6.29, 11.42], [-9.69, 4.92, 12.64], [-12.86, 3.77, 12.73], [-11.48, 7.56, 13.74], [-8.22, 1.13, 13.83], [-9.75, 2.54, 15.01], [-8.82, 5.9, 15.7], [-11.99, 4.92, 15.78], [-10.43, 1.13, 16.83], [-7.17, 2.11, 16.91], [-12.67, 6.33, 17.6], [-7.78, 4.92, 18.79], [-10.95, 3.77, 18.87], [-9.56, 7.56, 19.89], [-12.74, 1.13, 19.97], [-7.84, 2.54, 21.16], [-6.91, 5.9, 21.84], [-10.08, 4.92, 21.92], [-8.52, 1.13, 22.97], [-11.69, 2.11, 23.06], [-10.76, 6.33, 23.74], [-12.3, 4.92, 24.93], [-9.04, 3.77, 25.01], [-7.66, 7.58, 25.92], [-10.87, 1.18, 26.19], [-12.48, 2.48, 27.41], [-11.42, 5.94, 27.94], [-8.27, 5.03, 27.94], [-6.68, 0.98, 29.2], [-9.87, 1.92, 29.32], [-8.66, 6.43, 29.81], [-10.11, 4.71, 31.2], [-6.92, 3.85, 30.51], [-1.42, 4.57, 42.92], [-1.11, 6.19, 40.52], [-2.65, 5.64, 38.14], [-1.45, 4.55, 35.78], [-1.15, 6.17, 33.35], [-3.25, 2.41, 42.92], [-2.95, 4.03, 40.52], [-4.49, 3.48, 38.14], [-3.27, 2.38, 35.74], [-2.94, 3.93, 33.36], [-2.33, 7.28, 42.92], [-2.03, 1.32, 40.52], [-3.57, 0.77, 38.14], [-2.38, 7.25, 35.73], [-2.06, 1.26, 33.31], [-6.01, 2.95, 42.92], [-5.71, 4.57, 40.52], [-7.24, 4.02, 38.14], [-6.03, 2.9, 35.78], [-5.74, 4.51, 33.45], [-5.09, 0.24, 42.92], [-4.79, 1.86, 40.52], [-6.32, 1.31, 38.14], [-5.11, 0.2, 35.72], [-4.82, 1.8, 33.33], [-4.17, 5.11, 42.92], [-3.87, 6.73, 40.52], [-5.4, 6.18, 38.14], [-4.19, 5.09, 35.78], [-3.92, 6.72, 33.28], [-8.77, 3.49, 42.92], [-8.46, 5.11, 40.52], [-10.0, 4.56, 38.14], [-8.79, 3.45, 35.76], [-8.48, 5.06, 33.38], [-7.85, 0.78, 42.92], [-7.54, 2.4, 40.52], [-9.08, 1.85, 38.14], [-7.87, 0.73, 35.77], [-7.56, 2.32, 33.41], [-6.93, 5.65, 42.92], [-6.63, 7.28, 40.52], [-8.16, 6.73, 38.14], [-6.96, 5.62, 35.74], [-6.68, 7.23, 33.3], [-11.52, 4.03, 42.92], [-11.22, 5.65, 40.52], [-12.76, 5.1, 38.14], [-11.52, 4.01, 35.79], [-11.3, 5.64, 33.36], [-10.6, 1.32, 42.92], [-10.3, 2.95, 40.52], [-11.84, 2.39, 38.14], [-10.63, 1.3, 35.72], [-10.34, 2.85, 33.3], [-9.69, 6.2, 42.92], [-9.38, 0.24, 40.52], [-10.92, 7.27, 38.14], [-9.71, 6.17, 35.76], [-9.42, 0.21, 33.32], [-0.5, 1.87, 42.92], [-0.19, 3.49, 40.52], [-1.73, 2.94, 38.14], [-0.52, 1.8, 35.8], [-0.21, 3.41, 33.56], [-12.44, 6.74, 42.92], [-12.14, 0.78, 40.52], [-0.81, 0.23, 38.14], [-12.46, 6.7, 35.73], [-12.18, 0.75, 33.28]], "relaxed_positions_A": [[-0.84, 0.12, 7.71], [-4.03, 0.72, 7.48], [-5.18, 2.32, 8.79], [-4.38, 5.76, 9.6], [-1.11, 4.9, 9.56], [-5.89, 1.14, 10.73], [-2.64, 2.06, 10.74], [-1.7, 6.29, 11.42], [-3.26, 4.92, 12.64], [-6.43, 3.77, 12.73], [-5.04, 7.56, 13.74], [-1.78, 1.13, 13.83], [-3.32, 2.54, 15.01], [-2.39, 5.9, 15.7], [-5.56, 4.92, 15.78], [-4.0, 1.13, 16.83], [-0.74, 2.11, 16.91], [-6.24, 6.33, 17.6], [-1.34, 4.92, 18.79], [-4.52, 3.77, 18.87], [-3.13, 7.56, 19.89], [-6.31, 1.13, 19.97], [-1.41, 2.54, 21.16], [-0.48, 5.9, 21.84], [-3.65, 4.92, 21.92], [-2.09, 1.13, 22.97], [-5.26, 2.11, 23.06], [-4.33, 6.33, 23.74], [-5.86, 4.92, 24.93], [-2.6, 3.77, 25.01], [-1.22, 7.59, 25.98], [-4.36, 1.18, 26.15], [-5.97, 2.53, 27.29], [-5.03, 5.95, 27.95], [-1.85, 5.0, 27.95], [-0.25, 1.08, 29.13], [-3.45, 1.99, 29.39], [-2.34, 6.4, 29.82], [-3.92, 4.95, 31.18], [-0.42, 3.94, 30.58], [-7.27, 0.12, 7.71], [-10.46, 0.72, 7.48], [-11.61, 2.32, 8.79], [-10.81, 5.76, 9.6], [-7.55, 4.9, 9.56], [-12.33, 1.14, 10.73], [-9.07, 2.06, 10.74], [-8.13, 6.29, 11.42], [-9.69, 4.92, 12.64], [-12.86, 3.77, 12.73], [-11.48, 7.56, 13.74], [-8.22, 1.13, 13.83], [-9.75, 2.54, 15.01], [-8.82, 5.9, 15.7], [-11.99, 4.92, 15.78], [-10.43, 1.13, 16.83], [-7.17, 2.11, 16.91], [-12.67, 6.33, 17.6], [-7.78, 4.92, 18.79], [-10.95, 3.77, 18.87], [-9.56, 7.56, 19.89], [-12.74, 1.13, 19.97], [-7.84, 2.54, 21.16], [-6.91, 5.9, 21.84], [-10.08, 4.92, 21.92], [-8.52, 1.13, 22.97], [-11.69, 2.11, 23.06], [-10.76, 6.33, 23.74], [-12.3, 4.92, 24.93], [-9.04, 3.77, 25.01], [-7.65, 7.6, 25.96], [-10.83, 1.16, 26.16], [-12.42, 2.53, 27.32], [-11.43, 5.94, 27.97], [-8.28, 5.0, 27.89], [-6.69, 1.02, 29.06], [-9.87, 1.89, 29.34], [-8.7, 6.36, 29.78], [-10.12, 4.62, 31.25], [-6.92, 3.83, 30.53], [-1.41, 4.55, 42.95], [-1.11, 6.17, 40.55], [-2.64, 5.62, 38.16], [-1.44, 4.54, 35.81], [-1.16, 6.14, 33.42], [-3.25, 2.39, 42.95], [-2.94, 4.01, 40.55], [-4.48, 3.46, 38.16], [-3.27, 2.36, 35.77], [-2.94, 3.91, 33.42], [-2.33, 7.26, 42.95], [-2.03, 1.3, 40.55], [-3.56, 0.75, 38.16], [-2.37, 7.23, 35.78], [-2.06, 1.24, 33.36], [-6.0, 2.93, 42.95], [-5.7, 4.55, 40.55], [-7.24, 4.0, 38.16], [-6.02, 2.89, 35.82], [-5.74, 4.49, 33.49], [-5.09, 0.22, 42.95], [-4.78, 1.84, 40.55], [-6.32, 1.29, 38.16], [-5.1, 0.18, 35.75], [-4.83, 1.79, 33.37], [-4.17, 5.09, 42.95], [-3.86, 6.72, 40.55], [-5.4, 6.16, 38.16], [-4.18, 5.07, 35.79], [-3.91, 6.7, 33.32], [-8.76, 3.47, 42.95], [-8.46, 5.09, 40.55], [-9.99, 4.54, 38.16], [-8.78, 3.44, 35.78], [-8.49, 5.05, 33.41], [-7.84, 0.76, 42.95], [-7.54, 2.38, 40.55], [-9.07, 1.83, 38.16], [-7.87, 0.72, 35.8], [-7.57, 2.31, 33.46], [-6.92, 5.63, 42.95], [-6.62, 7.26, 40.55], [-8.16, 6.71, 38.16], [-6.95, 5.61, 35.77], [-6.68, 7.22, 33.35], [-11.52, 4.01, 42.95], [-11.21, 5.63, 40.55], [-12.75, 5.08, 38.16], [-11.51, 3.99, 35.82], [-11.3, 5.62, 33.4], [-10.6, 1.3, 42.95], [-10.3, 2.93, 40.55], [-11.83, 2.37, 38.16], [-10.63, 1.28, 35.75], [-10.34, 2.83, 33.35], [-9.68, 6.18, 42.95], [-9.38, 0.22, 40.55], [-10.91, 7.25, 38.16], [-9.71, 6.15, 35.78], [-9.42, 0.18, 33.38], [-0.49, 1.85, 42.95], [-0.19, 3.47, 40.55], [-1.72, 2.92, 38.16], [-0.52, 1.79, 35.84], [-0.21, 3.39, 33.58], [-12.44, 6.72, 42.95], [-12.13, 0.76, 40.55], [-0.8, 0.21, 38.16], [-12.45, 6.69, 35.76], [-12.19, 0.72, 33.33]], "largest_force_eV_per_A": 0.028}, "notes_on_the_results": {"known_limit": "Against measurements of liquid metals on crystals with a gap, this method's works of separation did worse than predicting no change. They are those of ideal, clean faces, and can be many times the measured ones, above all on diamond, SiC and nitrides. "}, "run_times": ["structure search with the learned potential PET-MAD and D3 (150 atoms): 261 s on 16 vCPUs (AMD EPYC).", "r²SCAN+rVV10 potentials and edges of a bulk crystal in our DFT code (10 atoms): 14 s on 16 vCPUs (AMD EPYC).", "HSE06 band edges of a bulk crystal in our DFT code (10 atoms): 18 s on 16 vCPUs (AMD EPYC).", "r²SCAN+rVV10 relaxation of a slab in our DFT code, 3 runs (70 to 150 atoms): 55 to 1,072 s each on 16 vCPUs (Intel Xeon).", "r²SCAN+rVV10 single point of a slab in our DFT code (150 atoms): 327 s on 60 vCPUs (AMD EPYC).", "r²SCAN+rVV10 single point of a slab in our DFT code, 2 runs (70 to 80 atoms): 116 to 216 s each on 16 vCPUs (Intel Xeon)."]}